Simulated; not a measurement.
{"material": "Pm-3m LuPd(100) on I-42d MgSiAs₂(110)", "family": "metals on semiconductors and insulators", "design": {"substrate": "MgSiAs2", "film": "LuPd", "fit": 1}, "method": "One abrupt interface between two stoichiometric slabs in vacuum, at 0 K, with the film strained to the substrate. Indices are on the axes of each space group's standard setting. Each crystal was relaxed beforehand in r²SCAN+rVV10 in VASP. The learned potential PET-MAD ranked its faces and endings, and with D3 chose the arrangement, and but for magnetic metals and some other magnets set the film's thinning and inner displacements and each slab's far face, which DFT holds as they are. r²SCAN+rVV10 in our DFT code (PAW, 480 eV, dipole correction) relaxed up to 6 Å on each side of the interface, and the same atoms of each slab alone, for up to three pairs of endings. The values are those of the pair with the highest work of separation less the cost of its two cuts, which is the potential's less what the bare slabs gain in DFT. Band edges are those of the unstrained bulk crystals in HSE06, plus any spin–orbit shift from r²SCAN in VASP, lined up by the atoms' potentials in each slab's middle, and followed to the interface along any field there.", "check_against_measurements": {"summary": "The barriers were compared with published measurements on 249 pairs, whatever face was measured and with a pair's two barriers related by its measured gap, and were 0.45 eV off for electrons and 0.53 for holes (root mean square), with the largest misses on wide gaps. Their differences between two substrates under one metal beat predicting none, though for electrons only narrowly without the gaps of over 5 eV, but those between two metals on one substrate didn't: they were 0.44 eV off against 0.38, though 70% of those measured at 0.2 eV or more had the right sign. The works were compared with those of 62 pairs, mostly from liquid drops on ceramics or glass and then raised by 28% (the median by which the solid metals' calculated surface energies exceed their liquids' measured surface tensions), and were 0.76 J/m² too high on average, most of all on nitrides, SiC and diamond, and their differences were worse than predicting none (1.04 against 0.54 J/m²). The dipole is unchecked. Where two metals' barriers were calculated to differ by 0.65 eV or more, the measured difference was typically a third of that, so a ranking of metals is the calculation's, and may not hold in real contacts. The 25 electron barriers that were calculated at 0.6 eV or less, with 1.5 eV or more for holes, were 0.5 eV too low on average. About a fifth of the library was added after this comparison: most of its magnets, ordered alloys and semimetals, every crystal of over 24 atoms, and those with Pr, Nd or a noble gas. Eleven electron barriers with those metals, seven of them Cr's, were then 0.77 eV off, or 0.43 without Cr on BN, which was 2.2 eV too low. Three more were stopped unfinished.", "properties": {"electron barrier": {"bar": "missed, with an error in a change of substrate of 0.63 eV, against a bar of 0.40 and 1.31 for predicting no change", "least_change_taken_as_resolved": "0.65 eV"}, "hole barrier": {"bar": "missed, with an error in a change of substrate of 0.80 eV, against a bar of 0.40 and 1.71 for predicting no change", "least_change_taken_as_resolved": "0.8 eV"}}, "failed": {"a barrier's change between two metals on one substrate": "an error of 0.44 eV, against a bar of 0.40 and 0.38 for predicting no change", "work of separation": "an error in a change of 1.04 J/m², against a bar of 0.45 and 0.54 for predicting no change"}}, "known_limit": "Against measurements of liquid metals on crystals with a gap, this method's works of separation did worse than predicting no change. They are those of ideal, clean faces, and can be many times the measured ones, above all on diamond, SiC and nitrides. Where our DFT code holds a lanthanide's 4f shell in the core, it uses pslibrary's PAW files with an added f projector. That projector was set by agreement with VASP, so a repeat in VASP isn't wholly independent. Our DFT code often warns that a k-mesh, which is shifted off Γ, lacks the crystal's symmetry. For 107 bulk crystals with that warning, the HSE06 gaps were within 0.1 eV of VASP's. Its effect on the slabs is untested.", "warnings": ["The 4f electrons of Lu are held in the core, as for a trivalent atom, by pslibrary's PAW files with an added f projector that was set by agreement with VASP.", "Nothing tests how far the two crystals would react in time, or whether this interface could be grown. Other faces, endings or oxygen contents can give very different values."], "caution": "Some of these results are doubtful; see the notes after them.", "substrate": {"formula": "MgSiAs2", "space_group": "I-42d", "lattice_lengths_A": [5.901, 5.901, 10.67], "face": "(110)", "cells_in_the_ending": 1, "outer_planes_before_relaxing": "MgSiAs, As at 0.3 Å, MgSiAs at 2.2 Å, As at 2.4 Å", "on_the_relaxed_bare_face": "each element's outermost atom lies at a depth of 0.0 Å for As, 0.8 Å for Mg and 0.9 Å for Si", "hse06_gap_eV": 1.76, "r2scan_rvv10_gap_without_spin_orbit_coupling_eV": 1.47, "spin_orbit_coupling_included": true, "bare_ionisation_energy_eV": 5.51, "bare_electron_affinity_eV": 3.75}, "film": {"formula": "LuPd", "space_group": "Pm-3m", "lattice_lengths_A": [3.395, 3.395, 3.395], "face": "(100)", "cells_in_the_ending": 1, "outer_planes_before_relaxing": "Lu, Pd at 1.7 Å", "on_the_relaxed_bare_face": "each element's outermost atom lies at a depth of 0.0 Å for Lu and 1.5 Å for Pd", "note": "The lattice lengths are the unstrained crystal's, and the bare levels the strained film's.", "bare_work_function_eV": 3.78}, "fit": "8 cells of LuPd(100) on 2 of MgSiAs₂(110), with [001] along [1-11], in 89.0 Å² and 152 atoms; the film is strained by −0.2% and −3.3% in the plane and +2.2% along its normal", "values": {"electron_barrier_eV": 0.64, "hole_barrier_eV": 1.11, "work_of_separation_J_per_m2": 2.4, "shortest_distance_across_A": 2.78, "interface_dipole_eV": -0.62}, "standard_errors": {}, "definitions": {"electron_barrier_eV": "The substrate's conduction edge less the Fermi level.", "hole_barrier_eV": "The Fermi level less the substrate's valence edge.", "work_of_separation_J_per_m2": "The energy to part the interface into two relaxed slabs, with the film still strained.", "shortest_distance_across_A": "The shortest distance between an atom of the substrate and one of the film.", "interface_dipole_eV": "How far joining raises the film's levels against the substrate's, from where a common vacuum level puts them."}, "search": ["the learned potential PET-MAD, with D3's dispersion, relaxed 32 placings of 2 pairs of endings, and has a work of separation of 2.60 J/m² for this one", "MgSiAs₂ ends, before relaxing and in one cell of its face, in MgSiAs, As at 0.3 Å, MgSiAs at 2.2 Å, As at 2.4 Å", "LuPd ends, before relaxing and in one cell of its face, in Lu, Pd at 1.7 Å"], "other_endings": ["in the same DFT with LuPd ending in Pd, Lu at 1.7 Å, which ranks 0.54 J/m² behind: electron barrier 0.73 eV, hole barrier 1.03 eV, dipole +0.09 eV and work of separation 1.85 J/m², with a bare work function of 4.57 eV for LuPd and Pd–Si nearest across (its joined cell's furthest atom, of As, moved 1.52 Å; less sure, for a rearranged joined cell and the start of a reaction or of mixing)"], "bonding": "shortest distance across 2.78 Å (Lu–Si, the film's atom first); contacts within 1.17 times their covalent radii and 0.7 Å of both atoms' shortest: Lu–Si 6.7 per nm² at 2.78–2.99 Å, Lu–As 14.6 per nm² at 2.80–3.05 Å, Lu–Mg 6.7 per nm² at 3.05–3.52 Å", "structure": {"cell_A": [[6.773, 0.0, 0.0], [-3.263, 13.147, 0.0], [0.0, 0.0, 50.4]], "symbols": "As Mg Si As As Mg Si As As Mg Si As As Mg Si As As Mg Si As As Mg Si As As Mg Si As As Mg Si As As Mg Si As As Mg Si As As Mg Si As As Mg Si As As Mg Si As As Mg Si As As Mg Si As As Mg Si As As Mg Si As As Mg Si As As Mg Si As As Mg Si As As Mg Si As As Mg Si As Pd Lu Pd Lu Pd Lu Pd Lu Pd Lu Pd Lu Pd Lu Pd Lu Pd Lu Pd Lu Pd Lu Pd Lu Pd Lu Pd Lu Pd Lu Pd Lu Pd Lu Pd Lu Pd Lu Pd Lu Pd Lu Pd Lu Pd Lu Pd Lu Pd Lu Pd Lu Pd Lu Pd Lu Pd Lu Pd Lu Pd Lu Pd Lu", "substrate_atoms": 88, "positions_from_the_learned_potential_A": [[2.39, 0.63, 7.51], [2.84, 3.06, 8.3], [-2.77, 13.02, 8.39], [5.25, 4.17, 7.94], [5.78, 0.91, 9.84], [3.32, 0.01, 9.93], [-0.79, 3.27, 10.0], [1.44, 4.01, 10.24], [4.84, 3.98, 11.96], [3.49, 13.14, 12.12], [2.59, 3.29, 12.14], [2.43, 0.93, 12.25], [1.61, 4.23, 14.05], [-0.82, 3.29, 14.21], [3.39, -0.0, 14.21], [5.63, 0.7, 14.36], [2.24, 0.7, 16.14], [2.57, 3.29, 16.29], [0.0, 0.0, 16.29], [5.0, 4.23, 16.44], [5.81, 0.94, 18.23], [1.75, 6.57, 18.38], [-0.82, 3.29, 18.38], [1.43, 3.99, 18.53], [4.81, 3.99, 20.31], [0.0, 0.0, 20.46], [2.57, 3.29, 20.46], [2.43, 0.94, 20.61], [1.61, 4.23, 22.4], [-0.82, 3.29, 22.55], [3.39, -0.0, 22.55], [5.63, 0.7, 22.7], [2.21, 0.68, 24.51], [2.68, 3.24, 24.58], [6.72, 0.01, 24.63], [5.06, 4.26, 24.88], [5.61, 1.05, 26.46], [1.89, 6.41, 26.63], [-0.64, 3.34, 26.78], [1.63, 3.83, 26.87], [5.53, 3.76, 29.09], [6.31, 0.03, 28.65], [2.05, 3.81, 29.21], [2.15, 0.18, 29.35], [0.76, 7.2, 7.51], [1.21, 9.64, 8.3], [-1.13, 6.44, 8.39], [3.62, 10.74, 7.94], [4.15, 7.48, 9.84], [1.69, 6.58, 9.93], [-2.43, 9.84, 10.0], [-0.2, 10.58, 10.24], [3.21, 10.55, 11.96], [5.12, 6.57, 12.12], [0.96, 9.86, 12.14], [0.8, 7.51, 12.25], [-0.02, 10.8, 14.05], [-2.45, 9.86, 14.21], [1.75, 6.57, 14.21], [4.0, 7.28, 14.36], [0.61, 7.28, 16.14], [0.94, 9.86, 16.29], [-1.63, 6.57, 16.29], [3.37, 10.8, 16.44], [4.18, 7.51, 18.23], [0.12, 13.15, 18.38], [-2.45, 9.86, 18.38], [-0.2, 10.56, 18.53], [3.18, 10.56, 20.31], [-1.63, 6.57, 20.46], [0.94, 9.86, 20.46], [0.8, 7.51, 20.61], [-0.02, 10.8, 22.4], [-2.45, 9.86, 22.55], [1.75, 6.57, 22.55], [4.0, 7.28, 22.7], [0.66, 7.27, 24.49], [0.96, 9.85, 24.59], [-1.58, 6.59, 24.6], [3.36, 10.81, 24.8], [4.26, 7.52, 26.54], [3.14, 0.07, 26.87], [-2.39, 9.89, 26.7], [-0.15, 10.58, 26.8], [3.15, 10.48, 28.69], [-1.35, 6.71, 28.69], [0.86, 9.72, 28.77], [1.28, 7.32, 28.99], [2.11, 3.6, 42.89], [0.4, 1.96, 41.39], [2.11, 3.61, 39.58], [0.4, 1.96, 37.88], [2.11, 3.61, 36.14], [0.41, 1.96, 34.4], [2.15, 3.57, 32.75], [0.54, 2.06, 30.94], [5.49, 3.6, 42.89], [3.79, 1.96, 41.39], [5.49, 3.61, 39.58], [3.79, 1.96, 37.88], [5.5, 3.61, 36.14], [3.83, 1.94, 34.36], [5.47, 3.6, 32.7], [3.89, 1.95, 30.69], [2.14, 6.89, 42.89], [0.43, 5.24, 41.39], [2.14, 6.89, 39.58], [0.43, 5.25, 37.88], [2.14, 6.89, 36.14], [0.41, 5.24, 34.42], [2.11, 6.87, 32.8], [0.44, 5.32, 30.98], [-1.25, 6.89, 42.89], [3.82, 5.24, 41.39], [-1.25, 6.89, 39.58], [3.82, 5.25, 37.88], [-1.24, 6.89, 36.14], [3.8, 5.22, 34.47], [-1.43, 6.75, 32.7], [3.75, 5.18, 30.96], [2.17, 10.18, 42.89], [0.46, 8.53, 41.39], [2.17, 10.18, 39.58], [0.46, 8.54, 37.88], [2.17, 10.18, 36.14], [0.45, 8.52, 34.48], [2.13, 10.13, 32.72], [-0.05, 8.55, 31.18], [-1.22, 10.18, 42.89], [3.85, 8.53, 41.39], [-1.22, 10.18, 39.58], [3.85, 8.54, 37.88], [-1.21, 10.18, 36.14], [3.86, 8.55, 34.37], [-1.18, 10.33, 32.87], [3.29, 8.48, 30.78], [5.46, 0.32, 42.89], [0.49, 11.82, 41.39], [5.46, 0.32, 39.58], [0.49, 11.82, 37.88], [5.47, 0.32, 36.14], [0.55, 11.86, 34.43], [5.53, 0.37, 32.48], [0.67, 11.73, 30.9], [2.08, 0.32, 42.89], [-2.89, 11.82, 41.39], [2.08, 0.32, 39.58], [-2.89, 11.82, 37.88], [2.08, 0.32, 36.14], [-2.91, 11.86, 34.46], [2.14, 0.36, 32.75], [-2.7, 11.75, 31.1]], "relaxed_positions_A": [[2.39, 0.63, 7.51], [2.84, 3.06, 8.3], [-2.77, 13.02, 8.39], [5.25, 4.17, 7.94], [5.78, 0.91, 9.84], [3.32, 0.01, 9.93], [-0.79, 3.27, 10.0], [1.44, 4.01, 10.24], [4.84, 3.98, 11.96], [3.49, 13.14, 12.12], [2.59, 3.29, 12.14], [2.43, 0.93, 12.25], [1.61, 4.23, 14.05], [-0.82, 3.29, 14.21], [3.39, 0.0, 14.21], [5.63, 0.7, 14.36], [2.24, 0.7, 16.14], [2.57, 3.29, 16.29], [0.0, 0.0, 16.29], [5.0, 4.23, 16.44], [5.81, 0.94, 18.23], [1.75, 6.57, 18.38], [-0.82, 3.29, 18.38], [1.43, 3.99, 18.53], [4.81, 3.99, 20.31], [0.0, 0.0, 20.46], [2.57, 3.29, 20.46], [2.43, 0.94, 20.61], [1.61, 4.23, 22.4], [-0.82, 3.29, 22.55], [3.39, 0.0, 22.55], [5.63, 0.7, 22.7], [2.21, 0.7, 24.5], [2.7, 3.25, 24.59], [6.73, 0.01, 24.64], [5.08, 4.27, 24.87], [5.58, 1.07, 26.42], [1.9, 6.37, 26.64], [-0.63, 3.35, 26.79], [1.66, 3.77, 26.91], [5.52, 3.75, 29.13], [6.33, 0.01, 28.57], [2.02, 3.81, 29.26], [2.12, 0.19, 29.36], [0.76, 7.2, 7.51], [1.21, 9.64, 8.3], [-1.13, 6.44, 8.39], [3.62, 10.74, 7.94], [4.15, 7.48, 9.84], [1.69, 6.58, 9.93], [-2.43, 9.84, 10.0], [-0.2, 10.58, 10.24], [3.21, 10.55, 11.96], [5.12, 6.57, 12.12], [0.96, 9.86, 12.14], [0.8, 7.51, 12.25], [-0.02, 10.8, 14.05], [-2.45, 9.86, 14.21], [1.75, 6.57, 14.21], [4.0, 7.28, 14.36], [0.61, 7.28, 16.14], [0.94, 9.86, 16.29], [-1.63, 6.57, 16.29], [3.37, 10.8, 16.44], [4.18, 7.51, 18.23], [0.12, 13.15, 18.38], [-2.45, 9.86, 18.38], [-0.2, 10.56, 18.53], [3.18, 10.56, 20.31], [-1.63, 6.57, 20.46], [0.94, 9.86, 20.46], [0.8, 7.51, 20.61], [-0.02, 10.8, 22.4], [-2.45, 9.86, 22.55], [1.75, 6.57, 22.55], [4.0, 7.28, 22.7], [0.68, 7.27, 24.5], [0.96, 9.86, 24.6], [-1.57, 6.59, 24.61], [3.37, 10.81, 24.8], [4.27, 7.52, 26.55], [3.1, 0.1, 26.89], [-2.37, 9.9, 26.71], [-0.14, 10.59, 26.81], [3.16, 10.46, 28.7], [-1.24, 6.72, 28.67], [0.89, 9.72, 28.76], [1.39, 7.31, 29.03], [2.08, 3.6, 42.86], [0.37, 1.96, 41.36], [2.08, 3.6, 39.55], [0.37, 1.96, 37.85], [2.08, 3.61, 36.12], [0.38, 1.96, 34.39], [2.11, 3.58, 32.74], [0.46, 2.05, 30.96], [5.46, 3.6, 42.86], [3.75, 1.96, 41.36], [5.46, 3.6, 39.55], [3.76, 1.96, 37.85], [5.46, 3.61, 36.12], [3.79, 1.95, 34.36], [5.45, 3.61, 32.71], [3.84, 1.96, 30.74], [2.11, 6.89, 42.86], [0.4, 5.24, 41.36], [2.11, 6.89, 39.55], [0.4, 5.25, 37.85], [2.11, 6.89, 36.12], [0.38, 5.24, 34.42], [2.12, 6.87, 32.81], [0.39, 5.32, 31.01], [-1.28, 6.89, 42.86], [3.79, 5.24, 41.36], [-1.28, 6.89, 39.55], [3.79, 5.25, 37.85], [-1.28, 6.89, 36.12], [3.78, 5.23, 34.44], [-1.46, 6.83, 32.66], [3.71, 5.2, 30.98], [2.14, 10.17, 42.86], [0.43, 8.53, 41.36], [2.14, 10.18, 39.55], [0.43, 8.54, 37.85], [2.14, 10.18, 36.12], [0.42, 8.53, 34.47], [2.14, 10.15, 32.73], [0.13, 8.54, 31.21], [-1.25, 10.17, 42.86], [3.82, 8.53, 41.36], [-1.25, 10.18, 39.55], [3.82, 8.54, 37.85], [-1.25, 10.18, 36.12], [3.8, 8.55, 34.41], [-1.27, 10.23, 32.81], [3.48, 8.51, 30.9], [5.43, 0.31, 42.86], [0.46, 11.82, 41.36], [5.43, 0.32, 39.55], [0.46, 11.82, 37.85], [5.43, 0.32, 36.12], [0.49, 11.83, 34.4], [5.46, 0.35, 32.5], [0.61, 11.72, 30.91], [2.04, 0.31, 42.86], [-2.93, 11.82, 41.36], [2.04, 0.32, 39.55], [-2.92, 11.82, 37.85], [2.05, 0.32, 36.12], [-2.92, 11.85, 34.45], [2.13, 0.37, 32.73], [-2.75, 11.78, 31.12]], "largest_force_eV_per_A": 0.051}, "notes_on_the_results": {"warnings": ["The crystals have begun to react or mix, and the values include that. These atoms have lost at least half of their shortest bonds to their own crystal, and are bonded to the other: 1 Si of MgSiAs₂ (from As to Lu)."]}, "run_times": ["structure search with the learned potential PET-MAD and D3 (152 atoms): 334 s on 16 vCPUs (AMD EPYC).", "r²SCAN+rVV10 potentials and edges of a bulk crystal in our DFT code (8 atoms): 14 s on 16 vCPUs (Intel Xeon).", "HSE06 band edges of a bulk crystal in our DFT code (8 atoms): 16 s on 16 vCPUs (AMD EPYC).", "r²SCAN+rVV10 relaxation of a slab in our DFT code, 4 runs (64 to 152 atoms): 543 to 9,897 s each on 16 vCPUs (Intel Xeon).", "r²SCAN+rVV10 single point of a slab in our DFT code, 2 runs (152 atoms): 1,137 to 1,504 s each on 60 vCPUs (AMD EPYC).", "r²SCAN+rVV10 relaxation of a slab in our DFT code (88 atoms): 193 s on 16 vCPUs (Intel Xeon).", "r²SCAN+rVV10 single point of a slab in our DFT code (88 atoms): 118 s on 16 vCPUs (AMD EPYC).", "r²SCAN+rVV10 single point of a slab in our DFT code, 2 runs (64 atoms): 393 to 454 s each on 16 vCPUs (AMD EPYC, Intel Xeon)."]}